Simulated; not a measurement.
{"formula": "ZrPd3Au2", "space_group": "Cmmm", "property": "orbital make-up of the electronic states", "method": {"name": "r²SCAN, with Löwdin's projections of the states", "program": "our DFT code", "known_error": "In our tests on 61 crystals, our DFT code and VASP agreed within 0.05 eV on a centre and 1 point on a share nine times in ten, but another choice of orbitals often changes a share by 10 to 60% of itself, and typically moves a centre by 0.1 eV, or by 0.3 for an early metal's d and 0.7 for a metal's p."}, "notes": ["Our DFT code projects the states on free atoms' orbitals, made orthogonal by Löwdin's method, and our own script averages over energy, so counts and shares are approximate.", "A shell's centre is the mean energy of the middle 80% of its filled states, over all its element's atoms, and its marks are the means around their 10% and 90% points. Its count includes its share of the bonds, so a formally empty shell has one too.", "Energies are from the Fermi level, and states are counted down to −12 eV, or −17 for Zr 4d. A shell may have gaps between its marks, so its centre is a mean and needn't be a level. Weight in a distant band can pull a mark far out, and the centre too.", "Densities of states are of both spins, and are converged to about 5%, except beside narrow peaks and in dips. Those at the Fermi level are averaged over about 0.1 eV, so beside a steep edge they take in its tail.", "The rest of the states lies in shells that aren't named, such as most elements' outer s, or in no orbital, as between the atoms. Most metals' empty p shells aren't projected on, so their neighbours' counts and shares take in part of that weight.", "These states are calculated without spin–orbit coupling, which would split Au 5d."], "structure": {"cell": {"a": 4.078, "b": 12.4, "c": 3.926}, "sites": [["Zr", "2a", 0, 0, 0], ["Pd", "2c", 0.5, 0, 0.5], ["Pd", "4j", 0, 0.1633, 0.5], ["Au", "4i", 0, 0.3359, 0]], "relaxed_in": "r²SCAN", "starting_structure": "a guess, made by putting other elements into another crystal's structure, and relaxing or resizing it with learned potentials"}, "values": {"filled_shells": {"Zr 4d": {"electrons_per_atom": 2.8, "centre_eV": -3.41, "lower_mark_eV": -6.0, "upper_mark_eV": -0.5}, "Pd 4d": {"electrons_per_atom": 9.3, "centre_eV": -3.06, "lower_mark_eV": -5.4, "upper_mark_eV": -1.5}, "Au 5d": {"electrons_per_atom": 9.6, "centre_eV": -4.72, "lower_mark_eV": -6.1, "upper_mark_eV": -2.3}}, "states_at_the_fermi_level_per_eV_per_atom": 0.32, "mean_states_per_eV_per_atom_in_ranges_from_the_fermi_level": {"−1.5 to 0 eV": 0.57, "−0.3 to 0 eV": 0.38, "0 to 0.3 eV": 0.27, "0 to 1.5 eV": 0.54}, "shares_at_the_fermi_level_percent": {"Zr 4d": 35, "Pd 4d": 21, "Au 5d": 8, "the rest": 36}, "states_at_the_fermi_level_per_eV_per_atom_of_its_element": {"Zr 4d": 0.66, "Pd 4d": 0.13, "Au 5d": 0.079}}, "ground_state": {"method": "r²SCAN", "program": "our DFT code", "energy_above_hull_meV_per_atom": 0, "magnetic_order": "none"}, "notes_on_the_results": {"notes": ["Within 1.5 eV of the Fermi level the density of states, per eV and atom and averaged over about 0.1 eV, is highest (1.26) at the lower end of that range. Within 1.5 eV of the Fermi level it is lowest (0.20) at +0.40 eV."]}, "run_times": {"this_property": ["Our DFT code, r²SCAN single point with density of states (6 atoms, 9×9×9 k-mesh, 17×17×17 k-mesh for the density of states): 22 s on 16 vCPUs (AMD EPYC)."]}}